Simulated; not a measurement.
{"property": "how strain changes a point defect's energies", "host": "diamond", "formula": "C", "defect": "Be on a site of C paired with O on a site of C", "symbol": "Be_C–O_C", "method": "Plane-wave PAW DFT, in a supercell of 256 sites with one k-point away from Γ, Gaussian smearing of 0.01 eV and no symmetry, at 0 K and without vibrations, dispersion or spin–orbit coupling. Each charge starts from its own lowest site, structure and spin, which a search of many sites, rebonded shapes and random moves had found in r²SCAN and HSE06, without strain and with an older build. HSE06 relaxed the atoms to 0.005 eV/Å without strain, and to 0.01 at each strain of the series. DD-r²SCAN and r²SCAN each moved the atoms again, without strain. Each method has its own lattice and elastic constants, and its cutoff's middle is 510 eV in HSE06, 570 eV in DD-r²SCAN and 570 eV in r²SCAN. DD-r²SCAN is a dielectric-dependent global hybrid on r²SCAN, whose 17.3% of exact exchange is the inverse of r²SCAN's optical permittivity. G₀W₀ gives only the slope of the host's gap, on r²SCAN's orbitals and lattice and among 6×6×6 k-points. Each relaxed cell was searched for lower electronic states, with an open shell's net spin held. A strained one starts from the unstrained structure and magnetic order, so another form may come lower under strain. Dipoles come from the stress less the perfect supercell's, averaged over the defect's own symmetry. Charged formation energies have Kumagai and Oba's correction, with r²SCAN's static permittivity and its slope in the strain. Their dipoles take the band edge's own slope, in place of the program's estimated offset.", "known_error": "Against measurements, and as a share of their mean size, HSE06 missed the volumes of 12 dopants in Si, Ge, GaAs and diamond by 20% on average, the pressure shifts of 16 levels in Si, Ge, GaAs and InP by 19%, and the traceless dipoles of 6 defects in Si and diamond by 26%, with every clear sign right. Most of those levels' shifts are largely the band's own. No other host was checked, and so no oxide or nitride.", "definitions": "Strain and stress are positive in tension. The conventional cell's a lies along x and its b in the plane of x and y, and tensors are listed as xx, yy, zz, yz, xz and xy. The elastic dipole is minus the formation energy's slope in the strain, with the atoms' chemical potentials fixed. The relaxation volume is that energy's slope in the pressure, where 1 Å³ is 6.24 meV/GPa. It's the crystal's change of volume at a fixed number of sites. An atom's listed neighbours are only its nearest, and may leave out bonds that are over about a tenth longer. A charged defect's values depend on where its electrons go, and have the Fermi level tied to the valence band's top unless they name the conduction band. Where a strain splits either edge, dipoles and slopes take its mean, while the series takes the highest valence state and the lowest conduction one. Under biaxial strain the crystal is a film on the named plane with a free face, and under uniaxial stress a bar along the named direction with free sides, both by linear elasticity. Slopes are for the printed orientation under each equivalent plane or direction. The series takes at each sign the one that lowers the energy most, as if the defect could turn. Each charge is oriented and turned by itself, so the difference of two charges' printed slopes needn't be a level's.", "notes": ["By the search it can also take the charge +1, at which it wasn't strained."], "host_crystal": {"space_group": "Fd-3m", "a_b_c_Å": {"HSE06": [3.546, 3.546, 3.546], "DD-r²SCAN": [3.546, 3.546, 3.546], "r²SCAN": [3.56, 3.56, 3.56]}, "volume_per_atom_Å3": {"HSE06": 5.57, "DD-r²SCAN": 5.57, "r²SCAN": 5.64}, "bulk_modulus_GPa": {"HSE06": 470, "DD-r²SCAN": 471, "r²SCAN": 451}, "elastic_constants_in_HSE06_GPa": {"C11": 1138, "C12": 137, "C44": 609}, "band_gap_eV": {"HSE06": 5.33, "DD-r²SCAN": 5.62, "r²SCAN": 4.36}, "gap_under_pressure_meV_per_GPa": {"HSE06": 5.3, "DD-r²SCAN": 5.5, "r²SCAN": 5.2, "G₀W₀": 6.2}, "dipole_to_add_per_unit_charge_for_the_conduction_band_in_HSE06_eV": [2.5, 2.5, 2.5, 0.0, 0.0, 0.0]}, "states": [{"charge": 0, "net_spin_μB": 0, "structure_in_HSE06": {"point_group_within_0.04_Å": "3m", "in_words": "One O has 3 C at 1.57 Å and 1 Be at 1.69 Å, and lies on a site of C, which in the perfect crystal has 4 neighbours at a mean 1.53 Å. One Be has 3 C at 1.63 Å and 1 O at 1.69 Å, and lies on a site of C, which in the perfect crystal has 4 neighbours at a mean 1.53 Å.", "nearest_atoms_Å": ["O -0.49 0.49 -0.49", "Be 0.49 -0.49 0.49", "C -1.35 -0.50 -1.35", "C 0.50 1.35 -1.35", "C -1.35 1.35 0.50", "C -0.49 -1.41 1.41", "C 1.41 0.49 1.41", "C 1.41 -1.41 -0.49"]}, "Bader_charges_and_volumes_in_HSE06": "O -1.02 e and 7.5 Å³; Be +1.62 e and 1.3 Å³", "elastic_dipole_eV": {"HSE06": [11.7, 11.7, 11.7, 2.1, -2.1, 2.1], "DD-r²SCAN": [12.0, 12.0, 12.0, 2.3, -2.3, 2.3], "r²SCAN": [12.1, 12.1, 12.1, 2.5, -2.5, 2.5]}, "relaxation_volume_Å3": {"HSE06": 4.0, "DD-r²SCAN": 4.1, "r²SCAN": 4.3}, "slopes_of_the_formation_energy": {"meV_per_%_of_biaxial_strain": {"(0 0 1), (0 1 0), (1 0 0)": {"HSE06": -206, "DD-r²SCAN": -213, "r²SCAN": -215}}, "meV_per_%_of_strain_under_uniaxial_stress": {"[1 1 0], [1 0 -1], [0 1 1]": {"HSE06": -123, "DD-r²SCAN": -128, "r²SCAN": -131}, "[1 -1 0], [1 0 1], [0 1 -1]": {"HSE06": -81, "DD-r²SCAN": -83, "r²SCAN": -81}}}}, {"charge": -1, "net_spin_μB": 1, "structure_in_HSE06": {"point_group_within_0.04_Å": "m", "in_words": "One O has 2 C at 1.44 Å and 1 Be at 1.61 Å, and lies 0.28 Å from a site of C, which in the perfect crystal has 4 neighbours at a mean 1.53 Å. One Be has 1 O at 1.61 Å and 3 C at 1.64 Å, and lies on a site of C, which in the perfect crystal has 4 neighbours at a mean 1.53 Å. The largest moments, in μB, are 0.52 on C and 0.11 on O.", "nearest_atoms_Å": ["O -0.41 0.56 -0.41", "Be 0.41 -0.56 0.41", "C 0.43 1.26 -1.35", "C -1.35 1.26 0.43", "C 1.36 0.37 1.36", "C -0.55 -1.52 1.33", "C 1.33 -1.52 -0.55", "C -1.52 -0.77 -1.52"]}, "Bader_charges_and_volumes_in_HSE06": "O -1.20 e and 7.7 Å³; Be +1.63 e and 1.3 Å³", "elastic_dipole_eV": {"HSE06": [13.5, 21.6, 13.5, 9.3, 4.1, 9.3], "DD-r²SCAN": [13.6, 21.9, 13.6, 9.5, 4.1, 9.5], "r²SCAN": [13.3, 21.2, 13.3, 9.2, 3.9, 9.2]}, "relaxation_volume_Å3": {"HSE06": 5.5, "DD-r²SCAN": 5.6, "r²SCAN": 5.7}, "relaxation_volume_with_the_Fermi_level_at_the_conduction_band_Å3": {"HSE06": 4.7, "DD-r²SCAN": 4.7, "r²SCAN": 4.8}, "slopes_of_the_formation_energy": {"meV_per_%_of_biaxial_strain": {"(0 0 1), (1 0 0)": {"HSE06": -319, "DD-r²SCAN": -325, "r²SCAN": -316}, "(0 1 0)": {"HSE06": -217, "DD-r²SCAN": -223, "r²SCAN": -220}}, "meV_per_%_of_strain_under_uniaxial_stress": {"[1 1 0], [0 1 1]": {"HSE06": -251, "DD-r²SCAN": -256, "r²SCAN": -249}, "[1 -1 0], [0 1 -1]": {"HSE06": -64, "DD-r²SCAN": -65, "r²SCAN": -63}, "[1 0 -1]": {"HSE06": -66, "DD-r²SCAN": -69, "r²SCAN": -69}, "[1 0 1]": {"HSE06": -149, "DD-r²SCAN": -152, "r²SCAN": -148}}}}, {"charge": -2, "net_spin_μB": 0, "structure_in_HSE06": {"point_group_within_0.04_Å": "m", "in_words": "One O has 2 C at 1.41 Å and 1 Be at 1.58 Å, and lies 0.41 Å from a site of C, which in the perfect crystal has 4 neighbours at a mean 1.53 Å. One Be has 1 O at 1.58 Å and 3 C at 1.64 to 1.65 Å, and lies on a site of C, which in the perfect crystal has 4 neighbours at a mean 1.53 Å.", "nearest_atoms_Å": ["O -0.36 0.60 -0.36", "Be 0.36 -0.60 0.36", "C 0.40 1.23 -1.37", "C -1.37 1.23 0.40", "C 1.29 -1.56 -0.59", "C -0.59 -1.56 1.29", "C 1.33 0.33 1.33"]}, "Bader_charges_and_volumes_in_HSE06": "O -1.26 e and 7.5 Å³; Be +1.63 e and 1.3 Å³", "elastic_dipole_eV": {"HSE06": [14.6, 24.8, 14.6, 11.8, 6.4, 11.8], "DD-r²SCAN": [14.8, 25.2, 14.8, 12.1, 6.6, 12.1], "r²SCAN": [14.5, 24.4, 14.5, 11.7, 6.2, 11.7]}, "relaxation_volume_Å3": {"HSE06": 6.1, "DD-r²SCAN": 6.2, "r²SCAN": 6.3}, "relaxation_volume_with_the_Fermi_level_at_the_conduction_band_Å3": {"HSE06": 4.4, "DD-r²SCAN": 4.5, "r²SCAN": 4.7}, "slopes_of_the_formation_energy": {"meV_per_%_of_biaxial_strain": {"(0 0 1), (1 0 0)": {"HSE06": -359, "DD-r²SCAN": -367, "r²SCAN": -357}, "(0 1 0)": {"HSE06": -232, "DD-r²SCAN": -240, "r²SCAN": -237}}, "meV_per_%_of_strain_under_uniaxial_stress": {"[1 1 0], [0 1 1]": {"HSE06": -297, "DD-r²SCAN": -303, "r²SCAN": -295}, "[1 -1 0], [0 1 -1]": {"HSE06": -59, "DD-r²SCAN": -60, "r²SCAN": -58}, "[1 0 -1]": {"HSE06": -50, "DD-r²SCAN": -53, "r²SCAN": -54}, "[1 0 1]": {"HSE06": -180, "DD-r²SCAN": -185, "r²SCAN": -180}}}}], "levels": [{"transition": "(0/-1)", "above_the_valence_band_eV": {"HSE06": 2.32, "DD-r²SCAN": 2.29, "r²SCAN": 1.71}, "growth_of_its_distance_from_the_valence_band_meV_per_GPa": {"HSE06": 9, "DD-r²SCAN": 9, "r²SCAN": 9}, "growth_of_its_distance_from_the_conduction_band_meV_per_GPa": {"HSE06": -4, "DD-r²SCAN": -4, "r²SCAN": -3}}, {"transition": "(-1/-2)", "above_the_valence_band_eV": {"HSE06": 4.6, "DD-r²SCAN": 4.82, "r²SCAN": 4.06}, "growth_of_its_distance_from_the_valence_band_meV_per_GPa": {"HSE06": 4, "DD-r²SCAN": 4, "r²SCAN": 4}, "growth_of_its_distance_from_the_conduction_band_meV_per_GPa": {"HSE06": 1, "DD-r²SCAN": 1, "r²SCAN": 1}}], "agreement_of_the_methods": "Each of the defect's volumes and slopes has 3 methods. Of the 23 that aren't close to zero, they agree on every sign, and their range is a median 3% of the largest size. They agree on the order of the charges' volumes.", "series_in_HSE06": {"hydrostatic_pressure": {"volume_change_%": [-1.5, 0.0, 1.5], "pressure_GPa": [7.27, 0.0, -6.85], "band_gap_eV": [5.366, 5.328, 5.291], "charge_0": {"change_in_formation_energy_meV": [175, 0, -177], "mean_distance_from_O_to_its_3_nearest_C_Å": [1.561, 1.571, 1.581], "mean_distance_from_Be_to_its_3_nearest_C_Å": [1.618, 1.626, 1.635]}, "charge_-1": {"change_in_formation_energy_meV": [242, 0, -243], "mean_distance_from_O_to_its_2_nearest_C_Å": [1.434, 1.44, 1.446], "mean_distance_from_Be_to_its_1_nearest_O_Å": [1.602, 1.613, 1.625]}, "charge_-2": {"change_in_formation_energy_meV": [271, 0, -271], "mean_distance_from_O_to_its_2_nearest_C_Å": [1.404, 1.41, 1.416], "mean_distance_from_Be_to_its_1_nearest_O_Å": [1.571, 1.582, 1.594]}, "(0/-1)_above_the_valence_band_eV": [2.387, 2.319, 2.253], "(-1/-2)_above_the_valence_band_eV": [4.629, 4.601, 4.573]}, "biaxial_strain_on_(0 0 1)_unless_another_is_named": {"strain_%": [-2.0, -1.0, 0.0, 1.0, 2.0], "stress_GPa": [-26.73, -12.88, 0.0, 11.97, 23.08], "volume_change_per_unit_strain": 1.76, "band_gap_eV": [5.069, 5.2, 5.328, 4.952, 4.591], "rise_of_the_valence_top_beyond_its_mean_slope_meV": [146, 69, 0, 130, 254], "what_spin–orbit_coupling_would_add_to_that_rise_meV": [0, 0, 0, -5, -5], "charge_0": {"change_in_formation_energy_meV": [383, 199, 0, -213, -441], "mean_distance_from_O_to_its_3_nearest_C_Å": [1.548, 1.559, 1.571, 1.583, 1.594], "mean_distance_from_Be_to_its_3_nearest_C_Å": [1.607, 1.617, 1.626, 1.636, 1.646]}, "charge_-1": {"plane": ["(0 1 0)", "(0 1 0)", null, "(0 0 1)", "(0 0 1)"], "change_in_formation_energy_meV": [255, 140, 0, -456, -922], "mean_distance_from_O_to_its_2_nearest_C_Å": [1.419, 1.429, 1.44, 1.445, 1.449], "mean_distance_from_Be_to_its_1_nearest_O_Å": [1.601, 1.607, 1.613, 1.631, 1.651]}, "charge_-2": {"plane": ["(0 1 0)", "(0 1 0)", null, "(0 0 1)", "(0 0 1)"], "change_in_formation_energy_meV": [128, 83, 0, -629, -1265], "mean_distance_from_O_to_its_2_nearest_C_Å": [1.387, 1.399, 1.41, 1.415, 1.42], "mean_distance_from_Be_to_its_1_nearest_O_Å": [1.577, 1.579, 1.582, 1.601, 1.621]}, "(0/-1)_above_the_valence_band_eV": [2.191, 2.26, 2.319, 2.076, 1.838], "(-1/-2)_above_the_valence_band_eV": [4.473, 4.544, 4.601, 4.428, 4.257]}, "uniaxial_stress_along_[1 1 0]_unless_another_is_named": {"strain_%": [-1.0, 0.0, 1.0], "stress_GPa": [-12.67, 0.0, 11.93], "volume_change_per_unit_strain": 0.87, "band_gap_eV": [5.247, 5.328, 5.13], "rise_of_the_valence_top_beyond_its_mean_slope_meV": [52, 0, 63], "what_spin–orbit_coupling_would_add_to_that_rise_meV": [-4, 0, -4], "charge_0": {"direction": ["[1 -1 0]", null, "[1 1 0]"], "change_in_formation_energy_meV": [77, 0, -128], "mean_distance_from_O_to_its_3_nearest_C_Å": [1.568, 1.571, 1.58], "mean_distance_from_Be_to_its_3_nearest_C_Å": [1.623, 1.626, 1.633]}, "charge_-1": {"direction": ["[1 -1 0]", null, "[1 1 0]"], "change_in_formation_energy_meV": [9, 0, -319], "mean_distance_from_O_to_its_2_nearest_C_Å": [1.437, 1.44, 1.442], "mean_distance_from_Be_to_its_1_nearest_O_Å": [1.6, 1.613, 1.617]}, "charge_-2": {"direction": ["[1 0 -1]", null, "[1 1 0]"], "change_in_formation_energy_meV": [-58, 0, -430], "mean_distance_from_O_to_its_2_nearest_C_Å": [1.402, 1.41, 1.412], "mean_distance_from_Be_to_its_1_nearest_O_Å": [1.58, 1.582, 1.588]}, "(0/-1)_above_the_valence_band_eV": [2.251, 2.319, 2.128], "(-1/-2)_above_the_valence_band_eV": [4.534, 4.601, 4.49]}}, "run_times": ["HSE06 relaxation and search for lower states of the perfect supercell, in the DFT code (256 atoms): 982 s on 8 vCPUs (AMD EPYC).", "HSE06 relaxation and search for lower states, in the DFT code, 3 runs (256 atoms): 25 to 28 s each on one H100.", "HSE06 relaxations and searches for lower states under strain of the perfect supercell, in the DFT code, 4 runs (256 atoms): 34 to 77 s each on one H200.", "HSE06 relaxations and searches for lower states under strain, in the DFT code, 3 runs (256 atoms): 151 to 162 s each on one H100.", "HSE06 relaxations and searches for lower states under strain of the perfect supercell, in the DFT code, 2 runs (256 atoms): 44 to 67 s each on one H100.", "DD-r²SCAN relaxation and search for lower states of the perfect supercell, in the DFT code (256 atoms): 31 s on one H200.", "DD-r²SCAN relaxation and search for lower states, in the DFT code, 3 runs (256 atoms): 31 to 35 s each on one H100.", "r²SCAN relaxation and search for lower states of the perfect supercell, in the DFT code (256 atoms): 198 s on 8 vCPUs (AMD EPYC).", "r²SCAN relaxation and search for lower states, in the DFT code, 3 runs (256 atoms): 133 to 201 s each on 8 vCPUs (AMD EPYC 9755)."]}